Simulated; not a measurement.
{"subject": "a clean grain boundary", "material": "RuAl (CsCl type)", "boundary": "Σ59 (553)[1-10] symmetric tilt boundary", "method": "Plane-wave PAW DFT in our DFT code, at 0 K, without vibrations or spin–orbit coupling. The cell is a periodic bicrystal of 136 atoms, with two equivalent boundaries about 13 Å apart. r²SCAN relaxed its atoms (to 0.01 eV/Å, from a shaken start in place of the program's test for saddles) and its third vector, with the other two held at r²SCAN's bulk lattice. The boundary's energy is the bicrystal's excess over the perfect crystal, on the same k-points in the plane. The work of separation is the energy to part one boundary into two faces in the same repeat, so it has no plastic work and no larger reconstruction. The faces are as the cut leaves them, and may keep part of the boundary. r²SCAN relaxed the faces on a coarser mesh, and their energy is on the bicrystal's. The values in PBEsol and RPBE are single points on r²SCAN's structures, scaled evenly to each method's own bulk volume. The bicrystal's mesh has 56 k-points, a Gaussian smearing of 0.15 eV is extrapolated to none, and the smooth cutoff's middle is 450 eV in r²SCAN, 450 eV in PBEsol and 450 eV in RPBE. The search for lower electronic states was on for these energies.", "search": "Potentials only proposed the structures. 744 trials, many with annealing, varied the grains' slide and the boundary's number of atoms, in one coincidence cell alone, at the crystal's own composition. Most ran on the learned potential NEP89, and the learned potential PET-MAD ranked the best. The first two searches, which were independent, ended on the same energy. r²SCAN relaxed 3 candidates, and this is the lowest that ended soundly, or the simplest within 0.003 J/m² plus 0.7% of it. The cut is the weakest that the potential found among 113 flat and wavy ones, with the two weakest compared in r²SCAN.", "lab_check": "Our energies of conducting compounds' boundaries have no lab check, as we found no usable measurement.", "our_tests": "These are of samples from all our crystals. Of 62 boundaries searched again, about three times as long and from other seeds, 4 fell by 3 to 5% in energy and no other by over 1%. In 30, grains 1.7 times as thick changed the energy by 1.3% on average (at most 6.5%), and the excess volume by 0.03 Å (10% of its mean). Relaxing 13 again, with no symmetry and the program's own tolerances and test for saddles, left 12 within 0.5%, while one grain of the other transformed. On six, VASP's r²SCAN was within 3% of our DFT code's in the work of separation, and in the energy within 4%, or 0.003 J/m² for a twin of 0.02.", "doubts": ["Its work of separation is an upper bound, as a larger repeat or a further search may find a weaker cut."], "geometry": {"relation": "The upper grain is the lower one turned by 180° about the boundary's normal.", "disorientation_deg": 46.0, "lower_grain's_directions": {"x": "[1-10]", "y": "[3 3 -10]"}, "r²SCAN_lattice_constants_A": [2.983, 2.983, 2.983], "in_series": ["symmetric tilt about [1-10], at 134.0° (the tilt angle, which is 0° on (001))"]}, "boundary_energy_J_m2": {"r²SCAN": 1.498, "PBEsol": 1.47, "RPBE": 1.32}, "work_of_separation_J_m2": {"r²SCAN": 4.17, "PBEsol": 4.56, "RPBE": 3.62}, "agreement": "The methods agree on the sign of the boundary's energy, and span 12% of r²SCAN's value. The methods agree on the sign of the work of separation, and span 23% of r²SCAN's value.", "r²SCAN_form": {"about": "A bond joins unlike atoms within 3.23 Å, so any between like atoms go uncounted. An atom is disturbed if its nearest shells, of twelve or more atoms, lie, as a root mean square, over a tenth of the shortest bond from their places in either grain. A hole's radius is the distance from its middle to the nearest nucleus. Counts are for one boundary.", "excess_volume_A3_per_A2": 0.27, "repeat_in_coincidence_cells": 1, "repeat's_area_A2": 68.4, "the_boundary's_plane_is": "a mirror", "disturbed_atoms_per_nm2": 39.5, "net_bonds_missing_per_nm2": 8.8, "bonds_cut_in_separation_per_nm2": 29.3, "shortest_distances_A": {"bicrystal": {"Al–Al": 2.51, "Al–Ru": 2.33, "Ru–Ru": 2.49}, "bulk": {"Al–Al": 2.98, "Al–Ru": 2.58, "Ru–Ru": 2.98}}, "roomiest_hole's_radius_A": {"bicrystal": 2.04, "bulk": 1.67}}, "r²SCAN_sites": {"about": "The 12 most disturbed of the boundary's unlike sites, and then the bulk's.", "columns": ["element", "height_over_the_boundary_A", "in_each_repeat", "bonds", "shortest_bond_A", "mean_bond_A", "voronoi_volume_A3"], "rows": [["Al", 0.0, 1, 6, 2.33, 2.47, 12.6], ["Al", 0.0, 1, 6, 2.42, 2.54, 13.7], ["Ru", 0.0, 1, 6, 2.47, 2.56, 12.9], ["Al", 0.0, 1, 10, 2.55, 2.84, 16.5], ["Al", 0.0, 1, 10, 2.54, 2.69, 14.7], ["Ru", 0.0, 1, 10, 2.63, 2.78, 15.5], ["Ru", 0.0, 1, 8, 2.55, 2.62, 14.2], ["Ru", 1.25, 2, 7, 2.49, 2.6, 13.1], ["Al", 1.26, 2, 7, 2.45, 2.6, 13.3], ["Ru", 1.27, 2, 7, 2.54, 2.65, 14.1], ["Ru", 1.45, 2, 7, 2.56, 2.65, 14.3], ["Al", 1.63, 2, 7, 2.52, 2.6, 13.8], ["Ru", "bulk", null, 8, 2.58, 2.58, 13.3], ["Al", "bulk", null, 8, 2.58, 2.58, 13.3]]}, "r²SCAN_other_forms": [{"repeat_in_coincidence_cells": 1, "boundary_energy_J_m2": 1.519, "excess_volume_A3_per_A2": 0.25}, {"repeat_in_coincidence_cells": 1, "boundary_energy_J_m2": 1.603, "excess_volume_A3_per_A2": 0.27}], "r²SCAN_structure": {"about": "The relaxed bicrystal, in Cartesian Å. One boundary lies at z = 13.47, and the other at about 0.", "cell": [[4.219, 0.0, 0.0], [-2.109, 16.202, 0.0], [0.0, 0.0, 26.94]], "atoms": ["Al 3.16 0.69 0.00", "Al 1.05 6.87 0.00", "Al 3.16 3.61 0.00", "Al -1.05 13.42 0.00", "Ru 1.05 2.12 0.00", "Ru 1.05 11.85 0.00", "Ru -1.05 8.28 0.00", "Ru 3.16 5.79 1.25", "Al -1.05 10.64 1.26", "Ru -1.05 15.65 1.27", "Ru 1.05 9.19 1.45", "Al 1.05 4.19 1.63", "Al 1.05 14.10 1.73", "Ru 3.16 2.86 2.20", "Ru -1.05 12.83 2.35", "Al 3.16 7.97 2.45", "Al 1.05 1.57 2.67", "Ru 1.05 6.43 2.79", "Al 1.05 11.40 2.93", "Ru 3.16 0.11 3.00", "Al 3.16 5.01 3.64", "Ru -1.05 10.09 3.65", "Al -1.05 14.98 3.82", "Ru 1.05 3.68 4.12", "Al 1.05 8.65 4.18", "Ru 1.05 13.60 4.29", "Al 3.16 2.28 4.66", "Ru 3.16 7.27 4.82", "Al -1.05 12.29 4.92", "Ru 1.05 0.94 5.18", "Al 1.05 5.90 5.40", "Ru 1.05 10.86 5.51", "Al 1.05 15.78 5.68", "Ru 3.16 4.50 6.06", "Al -1.05 9.46 6.15", "Ru -1.05 14.45 6.32", "Al 1.05 3.11 6.64", "Ru 1.05 8.10 6.74", "Al 1.05 13.09 6.83", "Ru 3.16 1.75 7.15", "Al 3.16 6.74 7.33", "Ru -1.05 11.70 7.41", "Al 1.05 0.42 7.79", "Ru 1.05 5.34 7.96", "Al 1.05 10.30 8.07", "Ru 1.05 15.26 8.29", "Al 3.16 3.91 8.55", "Ru -1.05 8.93 8.65", "Al -1.05 13.92 8.81", "Ru 1.05 2.60 9.18", "Al 1.05 7.55 9.29", "Ru 1.05 12.52 9.35", "Al 3.16 1.22 9.65", "Ru 3.16 6.12 9.82", "Al -1.05 11.19 9.83", "Ru -1.05 16.09 10.47", "Al 1.05 4.80 10.54", "Ru 1.05 9.77 10.68", "Al 1.05 14.64 10.80", "Al -1.05 8.24 11.02", "Ru 3.16 3.38 11.12", "Ru -1.05 13.34 11.27", "Al 1.05 2.10 11.74", "Al 1.05 12.02 11.84", "Ru 1.05 7.01 12.02", "Ru 3.16 0.55 12.20", "Al 3.16 5.56 12.21", "Ru -1.05 10.41 12.22", "Al -1.05 15.51 13.47", "Al 1.05 9.33 13.47", "Al -1.05 12.59 13.47", "Al 3.16 2.78 13.47", "Ru 1.05 14.08 13.47", "Ru 1.05 4.35 13.47", "Ru 3.16 7.92 13.47", "Ru -1.05 10.41 14.72", "Al 3.16 5.56 14.73", "Ru 3.16 0.55 14.74", "Ru 1.05 7.01 14.92", "Al 1.05 12.02 15.10", "Al 1.05 2.10 15.20", "Ru -1.05 13.34 15.67", "Ru 3.16 3.38 15.82", "Al -1.05 8.24 15.92", "Al 1.05 14.64 16.14", "Ru 1.05 9.77 16.26", "Al 1.05 4.80 16.40", "Ru -1.05 16.09 16.47", "Al -1.05 11.19 17.11", "Ru 3.16 6.12 17.12", "Al 3.16 1.22 17.29", "Ru 1.05 12.52 17.59", "Al 1.05 7.55 17.65", "Ru 1.05 2.60 17.77", "Al -1.05 13.92 18.13", "Ru -1.05 8.93 18.29", "Al 3.16 3.91 18.39", "Ru 1.05 15.26 18.65", "Al 1.05 10.30 18.87", "Ru 1.05 5.34 18.98", "Al 1.05 0.42 19.15", "Ru -1.05 11.70 19.53", "Al 3.16 6.74 19.62", "Ru 3.16 1.75 19.79", "Al 1.05 13.09 20.11", "Ru 1.05 8.10 20.21", "Al 1.05 3.11 20.30", "Ru -1.05 14.45 20.62", "Al -1.05 9.46 20.80", "Ru 3.16 4.50 20.88", "Al 1.05 15.78 21.26", "Ru 1.05 10.86 21.43", "Al 1.05 5.90 21.54", "Ru 1.05 0.94 21.76", "Al -1.05 12.29 22.02", "Ru 3.16 7.27 22.12", "Al 3.16 2.28 22.28", "Ru 1.05 13.60 22.65", "Al 1.05 8.65 22.76", "Ru 1.05 3.68 22.82", "Al -1.05 14.98 23.12", "Ru -1.05 10.09 23.29", "Al 3.16 5.01 23.30", "Ru 3.16 0.11 23.94", "Al 1.05 11.40 24.01", "Ru 1.05 6.43 24.15", "Al 1.05 1.57 24.27", "Al 3.16 7.97 24.49", "Ru -1.05 12.83 24.59", "Ru 3.16 2.86 24.74", "Al 1.05 14.10 25.21", "Al 1.05 4.19 25.31", "Ru 1.05 9.19 25.49", "Ru -1.05 15.65 25.67", "Al -1.05 10.64 25.68", "Ru 3.16 5.79 25.69"]}, "notes_on_the_results": {"doubts": ["In r²SCAN, PBEsol and RPBE the cleaved cell is spin-polarised."]}, "run_times": ["search for the boundary's low forms, on the learned potential NEP89 (in LAMMPS) and the learned potential PET-MAD, 2 runs: 488 to 577 s each on 16 vCPUs (AMD EPYC, Intel Xeon).", "r²SCAN relaxation of the bulk, in our DFT code (2 atoms): 21 s on 16 vCPUs (AMD EPYC).", "r²SCAN relaxation of one form of the boundary, with single points of it and of the perfect crystal, in our DFT code, 3 runs (136 atoms): 148 to 200 s each on 32 vCPUs (AMD EPYC).", "r²SCAN single points of the bicrystal and the perfect crystal, in our DFT code, 3 runs (136 atoms): 983 to 3,078 s each on 32 vCPUs (AMD EPYC, Intel Xeon).", "search for the weakest cut, on the learned potential PET-MAD (136 atoms): 120 s on 16 vCPUs (AMD EPYC).", "r²SCAN relaxation and single point of the cleaved cell, in our DFT code, 2 runs (136 atoms): 4,408 to 6,851 s each on 32 vCPUs (AMD EPYC).", "PBEsol relaxation of the bulk, in our DFT code (2 atoms): 11 s on 16 vCPUs (AMD EPYC).", "PBEsol single points of the bicrystal and the perfect crystal, in our DFT code (136 atoms): 1,710 s on 32 vCPUs (Intel Xeon).", "PBEsol single point of the cleaved cell, in our DFT code (136 atoms): 1,945 s on 32 vCPUs (AMD EPYC).", "RPBE relaxation of the bulk, in our DFT code (2 atoms): 16 s on 16 vCPUs (AMD EPYC).", "RPBE single points of the bicrystal and the perfect crystal, in our DFT code (136 atoms): 1,474 s on 32 vCPUs (Intel Xeon).", "RPBE single point of the cleaved cell, in our DFT code (136 atoms): 1,294 s on 32 vCPUs (AMD EPYC)."]}